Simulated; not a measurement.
{"formula": "ZrPoS", "space_group": "P3m1", "property": "plasma frequency and Fermi velocity", "method": {"name": "r²SCAN+rVV10", "program": "The DFT code and BoltzTraP2 26.3.1", "known_error": "In our tests on 28 metals, its plasma frequencies missed the measured ones by 13% in the median and were mostly too high, most of all in the magnets Fe and FeSn, at 1.7 and 2.6 times the measured."}, "notes": ["BoltzTraP2 interpolated the bands from 2118 irreducible k-points. The sums over the Fermi surface are at 300 K, without spin–orbit coupling. The plasma frequency is Drude's, unscreened. All electrons are taken to have one mean free path λ, which isn't calculated. Correlations that make electrons heavier are left out.", "The remaining notes are on the crystal's structure and ground state.", "Nearly all the compounds of Po from which the hull is built are copies of like elements' compounds, so a missing competing phase is likelier than usual."], "values": {"plasma_frequency_eV": 1.7, "rms_fermi_velocity_1e5_m_per_s": 3.3, "resistivity_times_mean_free_path_1e-16_ohm_m2": 72.5, "lowest_plasma_frequency_eV": 0.42, "highest_plasma_frequency_eV": 2.06, "resistivity_times_mean_free_path_along_best_axis_1e-16_ohm_m2": 51.0, "resistivity_times_mean_free_path_along_worst_axis_1e-16_ohm_m2": 469}, "structure": {"cell": {"a": 3.855, "c": 6.491}, "sites": [["Zr", "1a", 0, 0, 0], ["Po", "1b", "1/3", "2/3", 0.3114], ["S", "1c", "2/3", "1/3", 0.8058]], "relaxed_in": "r²SCAN+rVV10", "starting_structure": "a guess, made by putting other elements into another crystal's structure, with its cell estimated from like compounds, by learned potentials and a fit to DFT's volumes"}, "ground_state": {"method": "r²SCAN+rVV10", "program": "dft", "energy_above_hull_meV_per_atom": 33, "magnetic_order": "none"}, "notes_on_the_results": {"notes": ["The plasma frequency is 2.06 eV in the ab plane and 0.42 along c, with a root mean square of 1.70. On their own k-mesh, these sums have 0.28 states per eV and atom at the Fermi level.", "The resistivity times λ is 51.0 × 10⁻¹⁶ Ω m² in the ab plane and 469 along c, with a harmonic mean of 72.5.", "The remaining notes are on the crystal's structure and ground state.", "Spin–orbit coupling takes the ground state's density of states at the Fermi level from 0.26 to 0.34 per eV per atom."]}, "run_times": {"this_property": ["r²SCAN+rVV10 single point with band energies, 5 runs (3 atoms, 600 k-points): from 25 s (bands at 320 k-points) to 41 s (bands at 294 k-points) on 4 vCPUs (Intel Xeon), summing to 2.6 min.", "r²SCAN+rVV10 single point with band energies, 2 runs (3 atoms, 600 k-points): 22 s (bands at 776 k-points) and 36 s (bands at 2,118 k-points) on 16 vCPUs (Intel Xeon).", "BoltzTraP2, band interpolation and Boltzmann transport, 4 runs (3 atoms, 4 bands): from 5 s (294 irreducible k-points) to 34 s (2,118 irreducible k-points) on 4 vCPUs (AMD EPYC), summing to 52 s.", "Together these used 30 vCPU-minutes."]}}